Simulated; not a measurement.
{"material": "Pbcn Mo₂C(101) on P-31m InSiTe₃(0001)", "family": "metals on semiconductors and insulators", "design": {"substrate": "InSiTe3", "film": "Mo2C", "fit": 1}, "method": "One abrupt interface between two stoichiometric slabs in vacuum, at 0 K, with the film strained to the substrate. Indices are on the axes of each space group's standard setting. Each crystal was relaxed beforehand in r²SCAN+rVV10 in VASP. The learned potential PET-MAD ranked its faces and endings, and with D3 chose the arrangement, and but for magnetic metals and some other magnets set the film's thinning and inner displacements and each slab's far face, which DFT holds as they are. r²SCAN+rVV10 in our DFT code (PAW, 480 eV, dipole correction) relaxed up to 6 Å on each side of the interface, and the same atoms of each slab alone, for up to three pairs of endings. The values are those of the pair with the highest work of separation less the cost of its two cuts, which is the potential's less what the bare slabs gain in DFT. Band edges are those of the unstrained bulk crystals in HSE06, plus any spin–orbit shift from r²SCAN in VASP, lined up by the atoms' potentials in each slab's middle, and followed to the interface along any field there.", "check_against_measurements": {"summary": "The barriers were compared with published measurements on 249 pairs, whatever face was measured and with a pair's two barriers related by its measured gap, and were 0.45 eV off for electrons and 0.53 for holes (root mean square), with the largest misses on wide gaps. Their differences between two substrates under one metal beat predicting none, though for electrons only narrowly without the gaps of over 5 eV, but those between two metals on one substrate didn't: they were 0.44 eV off against 0.38, though 70% of those measured at 0.2 eV or more had the right sign. The works were compared with those of 62 pairs, mostly from liquid drops on ceramics or glass and then raised by 28% (the median by which the solid metals' calculated surface energies exceed their liquids' measured surface tensions), and were 0.76 J/m² too high on average, most of all on nitrides, SiC and diamond, and their differences were worse than predicting none (1.04 against 0.54 J/m²). The dipole is unchecked. Where two metals' barriers were calculated to differ by 0.65 eV or more, the measured difference was typically a third of that, so a ranking of metals is the calculation's, and may not hold in real contacts. The 25 electron barriers that were calculated at 0.6 eV or less, with 1.5 eV or more for holes, were 0.5 eV too low on average. About a fifth of the library was added after this comparison: most of its magnets, ordered alloys and semimetals, every crystal of over 24 atoms, and those with Pr, Nd or a noble gas. Eleven electron barriers with those metals, seven of them Cr's, were then 0.77 eV off, or 0.43 without Cr on BN, which was 2.2 eV too low. Three more were stopped unfinished.", "properties": {"electron barrier": {"bar": "missed, with an error in a change of substrate of 0.63 eV, against a bar of 0.40 and 1.31 for predicting no change", "least_change_taken_as_resolved": "0.65 eV"}, "hole barrier": {"bar": "missed, with an error in a change of substrate of 0.80 eV, against a bar of 0.40 and 1.71 for predicting no change", "least_change_taken_as_resolved": "0.8 eV"}}, "failed": {"a barrier's change between two metals on one substrate": "an error of 0.44 eV, against a bar of 0.40 and 0.38 for predicting no change", "work of separation": "an error in a change of 1.04 J/m², against a bar of 0.45 and 0.54 for predicting no change"}}, "known_limit": "Against measurements of liquid metals on crystals with a gap, this method's works of separation did worse than predicting no change. They are those of ideal, clean faces, and can be many times the measured ones, above all on diamond, SiC and nitrides.", "warnings": ["Nothing tests how far the two crystals would react in time, or whether this interface could be grown. Other faces, endings or oxygen contents can give very different values."], "caution": "Some of these results are doubtful; see the notes after them.", "substrate": {"formula": "InSiTe3", "space_group": "P-31m", "lattice_lengths_A": [7.08, 7.08, 7.206], "face": "(0001)", "cells_in_the_ending": 1, "outer_planes_before_relaxing": "Te₃, Si at 0.7 Å, In₂ at 1.9 Å", "on_the_relaxed_bare_face": "each element's outermost atom lies at a depth of 0.0 Å for Te, 0.7 Å for Si and 1.9 Å for In", "hse06_gap_eV": 0.87, "r2scan_rvv10_gap_without_spin_orbit_coupling_eV": 0.67, "spin_orbit_coupling_included": true, "bare_ionisation_energy_eV": 5.44, "bare_electron_affinity_eV": 4.57}, "film": {"formula": "Mo2C", "space_group": "Pbcn", "lattice_lengths_A": [4.721, 6.046, 5.207], "face": "(101)", "cells_in_the_ending": 1, "outer_planes_before_relaxing": "Mo, Mo₂C₂ at 1.3 Å, Mo₂ at 1.7 Å, Mo₂C₂ at 3.1 Å (the cut goes through a plane of Mo₂C₂, and leaves it partly filled, with Mo)", "on_the_relaxed_bare_face": "each element's outermost atom lies at a depth of 0.0 Å for Mo and 0.7 Å for C", "note": "The lattice lengths are the unstrained crystal's, and the bare levels the strained film's.", "bare_work_function_eV": 4.04}, "fit": "2 cells of Mo₂C(101) on 2 of InSiTe₃(0001), with [10-1] along [11-20], in 86.8 Å² and 164 atoms; the film is strained by +1.4% and +0.7% in the plane and −0.8% along its normal", "values": {"electron_barrier_eV": 0.07, "hole_barrier_eV": 0.8, "work_of_separation_J_per_m2": 2.11, "shortest_distance_across_A": 2.46, "interface_dipole_eV": -0.6}, "standard_errors": {"electron_barrier_eV": 0.2, "hole_barrier_eV": 0.2, "interface_dipole_eV": 0.2}, "definitions": {"electron_barrier_eV": "The substrate's conduction edge less the Fermi level.", "hole_barrier_eV": "The Fermi level less the substrate's valence edge.", "work_of_separation_J_per_m2": "The energy to part the interface into two relaxed slabs, with the film still strained.", "shortest_distance_across_A": "The shortest distance between an atom of the substrate and one of the film.", "interface_dipole_eV": "How far joining raises the film's levels against the substrate's, from where a common vacuum level puts them.", "standard_errors": "Rough allowances for tied endings, a field in a slab, charge in r²SCAN's bands or a semimetal's gap on the k-mesh. They aren't statistical, and leave out the method's own error."}, "search": ["the learned potential PET-MAD, with D3's dispersion, relaxed 48 placings of 3 pairs of endings, and has a work of separation of 2.10 J/m² for this one", "InSiTe₃ ends, before relaxing and in one cell of its face, in Te₃, Si at 0.7 Å, In₂ at 1.9 Å", "Mo₂C ends, before relaxing and in one cell of its face, in Mo, Mo₂C₂ at 1.3 Å, Mo₂ at 1.7 Å, Mo₂C₂ at 3.1 Å (the cut goes through a plane of Mo₂C₂, and leaves it partly filled, with Mo)"], "other_endings": ["in the same DFT with Mo₂C ending in Mo₂C₂, Mo₂ at 0.6 Å, Mo₂C₂ at 1.9 Å, Mo₂ at 2.3 Å, which ranks 0.53 J/m² behind: electron barrier 0.00 eV, hole barrier 0.87 eV, dipole −0.25 eV and work of separation 1.47 J/m², with a bare work function of 4.33 eV for Mo₂C and Mo–Si nearest across (its joined cell's furthest atom, of Si, moved 1.69 Å; less sure, for charge in r²SCAN's own bands, a rearranged joined cell and the start of a reaction or of mixing)", "in the same DFT with Mo₂C ending in MoC₂, Mo₂ at 0.5 Å, Mo₂C₂ at 1.9 Å, Mo₂ at 2.3 Å (the cut goes through a plane of Mo₂C₂, and leaves it partly filled, with MoC₂), which ranks 1.02 J/m² behind: electron barrier 0.10 eV, hole barrier 0.77 eV, dipole −0.21 eV and work of separation 1.10 J/m², with a bare work function of 4.46 eV for Mo₂C and Mo–Te nearest across (its joined cell's furthest atom, of Te, moved 0.56 Å; less sure, for charge in r²SCAN's own bands)"], "bonding": "shortest distance across 2.46 Å (Mo–Si, the film's atom first); contacts within 1.17 times their covalent radii and 0.7 Å of both atoms' shortest: Mo–Si 6.9 per nm² at 2.46–3.10 Å, Mo–Te 13.8 per nm² at 2.62–3.01 Å, Mo–In 1.2 per nm² at 3.19 Å", "structure": {"cell_A": [[7.08, 0.0, 0.0], [0.0, 12.263, 0.0], [0.0, 0.0, 51.84]], "symbols": "Te Te Te Si In In Si Te Te Te Te Te Te Si In In Si Te Te Te Te Te Te Si In In Si Te Te Te Te Te Te Si In In Si Te Te Te Te Te Te Si In In Si Te Te Te Te Te Te Si In In Si Te Te Te Te Te Te Si In In Si Te Te Te Te Te Te Si In In Si Te Te Te Mo C C Mo Mo Mo Mo C C Mo Mo Mo Mo C C Mo Mo Mo Mo C C Mo Mo Mo Mo C C Mo Mo Mo Mo C C Mo Mo Mo Mo C C Mo Mo Mo Mo C C Mo Mo Mo Mo C C Mo Mo Mo Mo C C Mo Mo Mo Mo C C Mo Mo Mo Mo C C Mo Mo Mo Mo C C Mo Mo Mo Mo C C Mo Mo Mo", "substrate_atoms": 80, "positions_from_the_learned_potential_A": [[4.74, 4.05, 6.73], [1.2, 2.07, 6.74], [1.14, 6.13, 6.73], [7.08, 12.26, 7.47], [0.0, 4.09, 8.62], [3.54, 2.05, 8.62], [0.0, 0.0, 9.77], [5.88, 2.08, 10.51], [2.34, 4.05, 10.51], [5.94, 6.13, 10.51], [4.74, 4.05, 13.92], [1.2, 2.08, 13.92], [1.14, 6.13, 13.92], [0.0, 0.0, 14.67], [0.0, 4.09, 15.82], [3.54, 2.04, 15.82], [0.0, 0.0, 16.98], [5.88, 2.08, 17.72], [2.34, 4.05, 17.72], [5.94, 6.13, 17.72], [4.74, 4.05, 21.13], [1.2, 2.08, 21.13], [1.14, 6.13, 21.13], [0.0, 0.0, 21.87], [0.0, 4.09, 23.03], [3.54, 2.04, 23.03], [0.0, 0.0, 24.18], [5.88, 2.08, 24.93], [2.34, 4.05, 24.93], [5.94, 6.13, 24.93], [4.65, 4.17, 28.04], [1.07, 1.94, 27.98], [1.36, 6.18, 28.33], [0.07, 0.09, 29.56], [0.01, 4.01, 29.62], [3.43, 1.99, 29.62], [0.77, 1.08, 33.58], [5.6, 2.63, 31.69], [2.07, 3.45, 31.78], [6.27, 6.86, 32.17], [1.2, 10.18, 6.73], [4.74, 8.2, 6.74], [4.68, 12.26, 6.73], [3.54, 6.13, 7.47], [3.54, 10.22, 8.62], [0.0, 8.18, 8.62], [3.54, 6.13, 9.77], [2.34, 8.21, 10.51], [5.88, 10.19, 10.51], [2.4, 12.26, 10.51], [1.2, 10.19, 13.92], [4.74, 8.21, 13.92], [4.68, 12.26, 13.92], [3.54, 6.13, 14.67], [3.54, 10.22, 15.82], [0.0, 8.18, 15.82], [3.54, 6.13, 16.98], [2.34, 8.21, 17.72], [5.88, 10.19, 17.72], [2.4, 12.26, 17.72], [1.2, 10.19, 21.13], [4.74, 8.21, 21.13], [4.68, 12.26, 21.13], [3.54, 6.13, 21.87], [3.54, 10.22, 23.03], [0.0, 8.18, 23.03], [3.54, 6.13, 24.18], [2.34, 8.21, 24.93], [5.88, 10.19, 24.93], [2.4, 12.26, 24.93], [1.3, 10.4, 28.3], [4.77, 8.09, 28.36], [4.86, 12.15, 28.3], [3.67, 6.04, 29.39], [3.7, 10.16, 30.08], [0.21, 8.33, 29.85], [3.89, 5.99, 31.73], [2.47, 8.08, 32.3], [6.34, 10.56, 31.97], [2.49, 12.15, 31.89], [4.57, 11.84, 44.92], [3.11, 10.45, 45.11], [6.61, 11.91, 44.89], [1.57, 11.83, 44.56], [1.85, 9.0, 44.44], [6.63, 10.24, 43.53], [6.57, 7.25, 43.4], [5.16, 8.75, 43.32], [1.6, 7.26, 43.24], [3.72, 7.23, 43.01], [3.74, 10.26, 43.01], [1.42, 8.79, 41.8], [1.46, 11.83, 41.78], [7.05, 10.32, 41.51], [3.54, 11.84, 41.52], [5.63, 11.89, 41.26], [5.61, 8.8, 41.19], [3.4, 10.29, 40.08], [3.39, 7.22, 40.04], [1.94, 8.79, 39.78], [5.47, 7.23, 39.78], [0.48, 7.24, 39.52], [0.47, 10.3, 39.49], [5.34, 8.8, 38.35], [5.31, 11.88, 38.27], [3.87, 10.31, 38.06], [0.33, 11.85, 38.06], [2.42, 11.87, 37.78], [2.43, 8.8, 37.75], [0.2, 10.28, 36.63], [0.18, 7.22, 36.59], [5.81, 8.75, 36.28], [2.28, 7.26, 36.31], [4.39, 7.16, 36.11], [4.32, 10.2, 36.02], [2.14, 8.84, 34.89], [2.12, 11.76, 34.92], [0.67, 10.21, 34.58], [4.19, 11.84, 34.57], [6.25, 11.7, 34.45], [6.25, 8.82, 34.24], [3.98, 10.31, 33.25], [4.57, 5.71, 44.92], [3.11, 4.32, 45.11], [6.61, 5.78, 44.89], [1.57, 5.7, 44.56], [1.85, 2.87, 44.44], [6.63, 4.11, 43.53], [6.57, 1.12, 43.4], [5.16, 2.62, 43.32], [1.6, 1.13, 43.24], [3.72, 1.1, 43.01], [3.74, 4.13, 43.01], [1.42, 2.66, 41.8], [1.46, 5.7, 41.78], [7.05, 4.19, 41.51], [3.54, 5.71, 41.52], [5.63, 5.76, 41.26], [5.61, 2.67, 41.19], [3.4, 4.16, 40.08], [3.39, 1.09, 40.04], [1.94, 2.66, 39.78], [5.47, 1.1, 39.78], [0.48, 1.11, 39.52], [0.47, 4.16, 39.49], [5.34, 2.65, 38.35], [5.32, 5.73, 38.31], [3.88, 4.17, 38.08], [0.33, 5.72, 38.07], [2.42, 5.72, 37.79], [2.42, 2.66, 37.74], [0.23, 4.12, 36.67], [0.21, 1.07, 36.54], [5.81, 2.59, 36.32], [2.32, 1.15, 36.27], [4.4, 0.99, 36.05], [4.4, 4.16, 36.08], [2.08, 2.79, 34.81], [2.14, 5.64, 35.01], [0.63, 4.24, 34.54], [4.18, 5.77, 34.62], [6.29, 5.74, 34.59], [6.27, 2.8, 34.34], [4.09, 4.16, 33.38]], "relaxed_positions_A": [[4.74, 4.05, 6.73], [1.2, 2.07, 6.74], [1.14, 6.13, 6.73], [7.08, 12.26, 7.47], [0.0, 4.09, 8.62], [3.54, 2.05, 8.62], [0.0, 0.0, 9.77], [5.88, 2.08, 10.51], [2.34, 4.05, 10.51], [5.94, 6.13, 10.51], [4.74, 4.05, 13.92], [1.2, 2.08, 13.92], [1.14, 6.13, 13.92], [0.0, 0.0, 14.67], [0.0, 4.09, 15.82], [3.54, 2.04, 15.82], [0.0, 0.0, 16.98], [5.88, 2.08, 17.72], [2.34, 4.05, 17.72], [5.94, 6.13, 17.72], [4.74, 4.05, 21.13], [1.2, 2.08, 21.13], [1.14, 6.13, 21.13], [0.0, 0.0, 21.87], [0.0, 4.09, 23.03], [3.54, 2.04, 23.03], [0.0, 0.0, 24.18], [5.88, 2.08, 24.93], [2.34, 4.05, 24.93], [5.94, 6.13, 24.93], [4.68, 4.11, 28.09], [1.09, 1.92, 28.11], [1.39, 6.15, 28.38], [0.08, 0.04, 29.63], [0.01, 4.03, 29.72], [3.48, 1.89, 29.72], [0.79, 1.09, 33.58], [5.57, 2.63, 31.72], [2.06, 3.36, 31.96], [6.32, 6.88, 32.22], [1.2, 10.18, 6.73], [4.74, 8.2, 6.74], [4.68, 12.26, 6.73], [3.54, 6.13, 7.47], [3.54, 10.22, 8.62], [0.0, 8.18, 8.62], [3.54, 6.13, 9.77], [2.34, 8.21, 10.51], [5.88, 10.19, 10.51], [2.4, 12.26, 10.51], [1.2, 10.19, 13.92], [4.74, 8.21, 13.92], [4.68, 12.26, 13.92], [3.54, 6.13, 14.67], [3.54, 10.22, 15.82], [0.0, 8.18, 15.82], [3.54, 6.13, 16.98], [2.34, 8.21, 17.72], [5.88, 10.19, 17.72], [2.4, 12.26, 17.72], [1.2, 10.19, 21.13], [4.74, 8.21, 21.13], [4.68, 12.26, 21.13], [3.54, 6.13, 21.87], [3.54, 10.22, 23.03], [0.0, 8.18, 23.03], [3.54, 6.13, 24.18], [2.34, 8.21, 24.93], [5.88, 10.19, 24.93], [2.4, 12.26, 24.93], [1.35, 10.41, 28.34], [4.81, 8.07, 28.38], [4.91, 12.08, 28.3], [3.73, 6.02, 29.4], [3.75, 10.12, 30.11], [0.27, 8.32, 29.89], [3.98, 5.98, 31.76], [2.52, 8.05, 32.31], [6.34, 10.52, 32.01], [2.42, 12.12, 31.86], [4.54, 11.86, 44.98], [3.09, 10.47, 45.17], [6.59, 11.93, 44.95], [1.55, 11.85, 44.62], [1.83, 9.02, 44.5], [6.61, 10.26, 43.58], [6.55, 7.27, 43.46], [5.14, 8.77, 43.38], [1.58, 7.28, 43.3], [3.7, 7.25, 43.07], [3.72, 10.28, 43.07], [1.4, 8.81, 41.86], [1.44, 11.85, 41.84], [7.03, 10.34, 41.57], [3.52, 11.86, 41.58], [5.61, 11.91, 41.32], [5.59, 8.82, 41.24], [3.38, 10.31, 40.14], [3.36, 7.24, 40.1], [1.92, 8.81, 39.84], [5.45, 7.25, 39.84], [0.46, 7.26, 39.58], [0.44, 10.32, 39.55], [5.31, 8.83, 38.4], [5.28, 11.87, 38.37], [3.84, 10.32, 38.1], [0.31, 11.89, 38.12], [2.4, 11.86, 37.8], [2.38, 8.81, 37.78], [0.18, 10.29, 36.69], [0.16, 7.26, 36.65], [5.79, 8.77, 36.34], [2.27, 7.29, 36.34], [4.38, 7.18, 36.12], [4.32, 10.24, 36.04], [2.16, 8.87, 34.92], [2.09, 11.8, 35.01], [0.66, 10.24, 34.64], [4.15, 11.89, 34.6], [6.25, 11.74, 34.48], [6.24, 8.88, 34.27], [3.95, 10.33, 33.28], [4.54, 5.73, 44.98], [3.09, 4.34, 45.17], [6.59, 5.8, 44.95], [1.55, 5.72, 44.62], [1.83, 2.89, 44.5], [6.61, 4.13, 43.58], [6.55, 1.14, 43.46], [5.14, 2.64, 43.38], [1.58, 1.15, 43.3], [3.7, 1.12, 43.07], [3.72, 4.15, 43.07], [1.4, 2.68, 41.86], [1.44, 5.72, 41.84], [7.03, 4.21, 41.57], [3.52, 5.73, 41.58], [5.61, 5.78, 41.32], [5.59, 2.69, 41.24], [3.38, 4.18, 40.14], [3.36, 1.11, 40.1], [1.92, 2.68, 39.84], [5.45, 1.12, 39.84], [0.46, 1.13, 39.58], [0.44, 4.18, 39.55], [5.32, 2.69, 38.4], [5.29, 5.75, 38.37], [3.85, 4.19, 38.13], [0.32, 5.75, 38.12], [2.41, 5.73, 37.8], [2.39, 2.68, 37.79], [0.21, 4.13, 36.7], [0.18, 1.12, 36.62], [5.79, 2.62, 36.36], [2.3, 1.16, 36.34], [4.39, 1.02, 36.08], [4.37, 4.18, 36.09], [2.05, 2.77, 34.91], [2.13, 5.67, 35.07], [0.62, 4.25, 34.59], [4.17, 5.78, 34.6], [6.27, 5.73, 34.69], [6.24, 2.8, 34.37], [4.09, 4.15, 33.42]], "largest_force_eV_per_A": 0.022}, "notes_on_the_results": {"warnings": ["The Fermi level has reached r²SCAN's own conduction band, whose carriers hold it back, so the barriers are less sure. The edges are read just behind the relaxed atoms.", "The joined cell has rearranged, moving an atom of Si in InSiTe₃ by 2.6 Å, and another search could end elsewhere.", "The crystals have begun to react or mix, and the values include that. These atoms have lost at least half of their shortest bonds to their own crystal, and are bonded to the other: 1 Si of InSiTe₃ (from Te to Mo) and 1 Te of InSiTe₃ (from Si to Mo)."]}, "run_times": ["structure search with the learned potential PET-MAD and D3 (164 atoms): 709 s on 16 vCPUs (AMD EPYC).", "r²SCAN+rVV10 potentials and edges of a bulk crystal in our DFT code (10 atoms): 5 s on 16 vCPUs (AMD EPYC).", "HSE06 band edges of a bulk crystal in our DFT code (10 atoms): 15 s on 16 vCPUs (AMD EPYC).", "r²SCAN+rVV10 relaxation of a slab in our DFT code, 7 runs (80 to 164 atoms): 82 to 1,274 s each on 16 vCPUs (AMD EPYC, Intel Xeon).", "r²SCAN+rVV10 single point of a slab in our DFT code, 3 runs (164 atoms): 342 to 456 s each on 60 vCPUs (AMD EPYC, Intel Xeon).", "r²SCAN+rVV10 single point of a slab in our DFT code, 4 runs (80 to 84 atoms): 92 to 233 s each on 16 vCPUs (AMD EPYC)."]}